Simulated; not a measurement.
{"formula": "CsSr2TaO5", "space_group": "Immm", "property": "band gap", "method": {"name": "HSE06, without phonons or spin–orbit coupling, but for the values that name the coupling", "program": "dft"}, "notes": ["The change that spin–orbit coupling makes to the gap is from HSE06 made self-consistent with it.", "Coordinates of k are in the reciprocal axes of the conventional cell."], "structure": {"cell": {"a": 4.056, "b": 6.447, "c": 11.35}, "sites": [["Cs", "2a", 0, 0, 0], ["Sr", "4j", 0.5, 0, 0.2744], ["Ta", "2c", 0.5, 0.5, 0], ["O", "2d", 0.5, 0, 0.5], ["O", "8l", 0, 0.2077, 0.3694]], "relaxed_in": "r²SCAN", "starting_structure": "a guess, made by putting other elements into another crystal's structure, and relaxing or resizing it with learned potentials"}, "values": {"band_gap_eV": 4.94, "gap_type": "indirect", "valence_top_at": "zone-boundary point k = (0.5, 0, 0.5)", "conduction_bottom_at": "Γ", "least_direct_gap_eV": 5.03, "least_direct_gap_at": "Γ", "band_gap_with_spin_orbit_eV": 4.88, "least_direct_gap_with_spin_orbit_eV": 4.96}, "ground_state": {"method": "r²SCAN", "program": "dft", "energy_above_hull_meV_per_atom": 7, "band_gap_eV": 3.93, "band_gap_with_spin_orbit_eV": 3.84, "magnetic_order": "none"}, "notes_on_the_results": {"on_the_method": {"known_error": "In our tests on 35 oxides of early transition metals to which it gave over 4 eV, HSE06's gap was always wider than the measured one, mostly an edge of absorption, by 1.0 eV on average."}}, "run_times": {"this_property": ["HSE06 single point with band energies, 2 runs (9 atoms): 10 s (32 k-points, bands at 2 k-points) and 14 s (45 k-points, bands at 7 k-points) on 16 vCPUs.", "HSE06+SOC single point with band energies (9 atoms, 32 k-points, bands at 2 k-points): 54 s on 16 vCPUs (Intel Xeon).", "Together these used 21 vCPU-minutes."]}}